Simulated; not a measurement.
{"property": "local vibrational modes of a defect", "host": "silicon", "formula": "Si", "defect": "an interstitial Al", "symbol": "Al_i", "charge": "+2", "space_group_of_the_host": "Fd-3m", "series": ["Local modes of an interstitial atom in silicon", "Local modes of Al_i in silicon, by charge", "Local modes of Al_i(+2) across hosts"], "method": "Every value is calculated by DFT, and not measured, in the plane-wave PAW program VASP 6.6.1, and is in the meta-GGA r²SCAN unless it's under another method's name. The cell has 216 sites, on the lattice of r²SCAN in our DFT code, with one mean-value k-point, a cutoff of 500 eV and the PAW files Al and Si. Its charge has a uniform background, and its forces no correction for that. Each run began with a rough one in PBEsol, from neutral atoms, whose mismatch in charge can set off a BRMIX warning there. The form and spin that it starts from were the lowest at this charge in HSE06, in a search of many sites, shapes and spins in our DFT code, in which this charge is stable for some Fermi levels. That leaves out states whose carrier spreads into the host's bands. Such a search misses a lower form in about 4% of cases. r²SCAN relaxed that start, and moved the light atom (Al#1) by ±0.02 Å along three axes. The other force constants began as the perfect supercell's in r²SCAN, with guessed springs for new bonds. Those that a local mode needs were then calculated, by further moves along it, until at least 95% of it lay along calculated moves. That analysis is by our own code. To compare methods, r²SCAN, the screened hybrid HSE06 and the GGAs PBEsol and RPBE were each set to relax the defect in a cell of 64 sites with one k-point, and to move one light atom there along its stiffest axis. All keep that one lattice. Each method's own would change its values. There is no dispersion term, spin–orbit coupling, temperature or zero-point expansion of the lattice.", "lab_check": "For modes of heavier atoms, r²SCAN passed a check against 45 measured lines in semiconductors, with none in an oxide. It found no mode for one. Its harmonic values of the rest were 2.0% off on average and 9% at worst, and its changes between defects in one host were 8% off, with the right sign in 269 of the 270 that were over 3%. HSE06 was about 2% off, and PBEsol and RPBE 3 to 4% too low. Over both H and heavier atoms, 45 isotope shifts were 4.6% off. Most of the measured lines were read in abstracts, reviews and tables, and no mode in a gap of the host's bands was among them.", "known_error": "In four defects in silicon, a 2×2×2 k-mesh changed the local modes in this cell by at most 1.3%. But it changed the two of H beside Pt by 6% and 25%, and H beside Ag didn't converge on it, so a defect with a deep level and a soft bond can be much further off. Harder PAW files at 950 eV changed 115 defects' modes by 0.5% on average and 7% at most. Moving every atom changed three defects' by at most 0.2%. A mode near a band's edge can count as local in one cell and not in another, and one can be missed if it's weakly localised, above all in a gap, or if it lies mostly on a displaced neighbour. Under 1,000 cm⁻¹ HSE06's values, which come from its forces, are now and then rough. ", "definitions": "A local mode here lies outside the perfect crystal's phonon bands (over 1% above their top, or in a gap and 2.5% clear of them), and has at least 30% of its kinetic energy on the light atoms and their neighbours. The defect's other atoms may have modes of their own, which are given apart, and only where they were calculated and lie over 2% above the bands. The point group is that of the atoms within about 3 Å of the defect, to 0.05 Å. Modes that it makes degenerate are given as one, at their mean, since the cell's shape and its k-points can split them, and can lower the point group too. Wavenumbers are harmonic unless they're called anharmonic, and are for each element's commonest isotope. Whether a mode shows in infrared absorption or Raman scattering isn't calculated. A light atom's force constants and own wavenumbers are with every other atom held, along its three principal axes, and aren't lines of a spectrum. Its quartiles are those of the wavenumbers among which its kinetic energy along that axis is shared once all atoms move. Inside the host's bands these are rough, since they rest mostly on the perfect crystal's force constants, and are no sharp lines. A small v is a vacancy.", "notes": ["In the search this charge was not stable in r²SCAN, so it may not occur in equilibrium."], "structure_in_r²SCAN": {"shape": "One Al lies between the sites, with 10 Si at 2.48 to 2.77 Å.", "point_group": "Td", "atoms_Å": {"Al#1": "0.000 0.000 0.000", "Si#2": "1.430 -1.428 -1.432", "Si#3": "-1.433 -1.429 1.431", "Si#4": "1.430 1.433 1.429", "Si#5": "-1.430 1.432 -1.431", "Si#6": "2.765 0.002 -0.002", "Si#7": "0.001 -2.766 0.000", "Si#8": "0.001 0.004 -2.767", "Si#9": "-0.001 0.002 2.767", "Si#10": "-2.768 0.004 0.000", "Si#11": "-0.001 2.768 -0.002"}, "largest_force_left_eV/Å": 0.006}, "electrons_in_r²SCAN": {"net_spin_μB": 1, "moments_in_the_atoms'_spheres_μB": {"Al#1": 0.13}, "least_gap_within_one_spin_at_the_k_point_eV": 0.42, "energies_of_other_net_spins_above_it_unrelaxed_with_64_sites_and_one_k_point_eV": {"3 μB": 1.26}}, "top_of_the_host's_phonon_bands_in_r²SCAN": "519 cm⁻¹, from the force constants of a perfect cell of 216 sites.", "local_modes": "In r²SCAN none was found about Al#1, whose motion is shared among the host's own modes, or only weakly localised.", "light_atoms_in_r²SCAN": [{"atom": "Al#1", "neighbours_Å": {"Si#2": 2.477, "Si#4": 2.478, "Si#3": 2.478, "Si#5": 2.478, "Si#6": 2.765, "Si#7": 2.766, "Si#9": 2.767, "Si#8": 2.767, "Si#11": 2.768, "Si#10": 2.768}, "principal_axes": [{"axis": "-0.68 -0.45 0.58", "force_constant_eV/Å²": 7.58, "own_wavenumber_cm⁻¹": 276, "quartiles_cm⁻¹": [170, 250, 300]}, {"axis": "-0.10 0.84 0.53", "force_constant_eV/Å²": 7.52, "own_wavenumber_cm⁻¹": 275, "quartiles_cm⁻¹": [170, 250, 310]}, {"axis": "-0.73 0.30 -0.61", "force_constant_eV/Å²": 7.48, "own_wavenumber_cm⁻¹": 275, "quartiles_cm⁻¹": [170, 250, 300]}]}], "own_wavenumber_of_Al#1_along_its_stiffest_axis": {"by_method_with_64_sites_and_one_k_point_cm⁻¹": {"r²SCAN": 278, "HSE06": 275, "PBEsol": 274, "RPBE": 279}, "methods'_range_as_%_of_their_mean": 1.6}, "bonds_by_method_with_64_sites_and_one_k_point_Å": {"mean from Al#1 to Si#2, Si#4, Si#3 and Si#5": {"r²SCAN": 2.474, "HSE06": 2.478, "PBEsol": 2.486, "RPBE": 2.485}}, "host_crystal": {"primitive_cell_Å": ["0.0000 2.7221 -2.7221", "-2.7221 -2.7221 0.0000", "0.0000 2.7221 2.7221"], "supercell_matrices": {"216 sites": [[-3, -6, -3], [-3, 0, 3], [-3, 0, -3]], "64 sites": [[-2, -4, -2], [-2, 0, 2], [-2, 0, -2]]}}, "run_times": ["r²SCAN relaxation, force constants and local modes, in VASP, in the main cell (217 atoms): 15,437 s on 32 vCPUs (AMD EPYC).", "r²SCAN relaxation and displacements, in VASP, in the small cell (65 atoms): 521 s on 16 vCPUs (Intel Xeon).", "HSE06 relaxation and displacements, in VASP, in the small cell (65 atoms): 340 s on 32 vCPUs (Intel Xeon).", "PBEsol relaxation and displacements, in VASP, in the small cell (65 atoms): 136 s on 16 vCPUs (AMD EPYC).", "RPBE relaxation and displacements, in VASP, in the small cell (65 atoms): 127 s on 16 vCPUs (AMD EPYC).", "r²SCAN single point at another spin, in VASP, in the small cell (65 atoms): 71 s on 16 vCPUs (AMD EPYC)."]}